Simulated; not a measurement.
{"material": "amorphous Ge₃₉Se₆₁", "family": "chalcogenide glasses", "design": {"Ge": 39, "As": 0, "Sb": 0, "Si": 0, "Ga": 0, "chalcogens": {"Se": 100}}, "nominal_atomic_percent": {"Ge": 39, "Se": 61.0}, "method": "One small cell of this glass, which a learned potential quenched from the melt. r²SCAN-D3 in the DFT code relaxed the atoms without spin, in a cell whose volume the potential had set, and HSE06 was run on the result. A gap lies between a cell's highest filled and lowest empty levels at Γ. The gap without tail states leaves about four orbitals per hundred atoms out of each band. The formation energy is from the elements' crystals, with no correction. The quench is many orders of magnitude faster than any real melt's, and the glass has no hydrogen or pores, so a deposited film may be denser or lighter. This composition may crystallise or unmix when it is really melted. In tests r²SCAN-D3 lowered the potential's resting cells by 20 to 75 meV/atom, so the potential's structures are approximate.", "check_against_measurements": "None of these values has been checked against measurements.", "atoms_in_the_cell": {"Ge": 31, "Se": 49}, "shows_crystalline_order": false, "formation_energy_ev_per_atom": -0.188, "r2scan_gap_ev": 1.093, "r2scan_gap_without_tail_states_ev": 1.657, "hse06_gap_ev": 1.525, "hse06_gap_without_tail_states_ev": 2.16, "relaxation": {"converged": true, "steps": 36, "energy_change_ev": -4.486, "largest_force_left_ev_per_angstrom": 0.027}, "structure_from_the_learned_potential": {"cubic_cell_side_angstrom": 13.275, "positions_angstrom": {"Ge": [[4.876, 6.756, 5.05], [11.436, 2.681, 10.75], [7.236, 1.107, 1.443], [3.841, 2.436, 2.165], [3.432, 5.716, 13.081], [8.084, 1.717, 10.251], [12.872, 9.093, 6.953], [12.275, 5.779, 8.833], [11.314, 0.993, 4.713], [7.614, 9.493, 10.503], [1.381, 11.533, 1.462], [10.011, 3.272, 12.956], [7.216, 10.172, 6.695], [5.719, 3.476, 12.297], [1.682, 6.218, 6.465], [2.587, 9.109, 4.203], [4.666, 0.868, 8.598], [6.2, 8.584, 3.918], [3.444, 0.444, 12.384], [10.914, 6.469, 5.817], [9.844, 7.778, 7.701], [11.218, 0.283, 8.352], [9.789, 3.406, 3.606], [4.885, 5.154, 8.026], [12.828, 5.965, 12.534], [3.587, 3.088, 5.772], [0.301, 12.255, 5.172], [8.926, 10.934, 0.263], [6.215, 8.331, 0.263], [12.307, 9.6, 0.447], [5.797, 11.975, 8.64]], "Se": [[9.514, 5.724, 4.049], [7.001, 7.174, 2.163], [5.071, 4.432, 1.253], [11.429, 11.932, 4.228], [4.566, 10.116, 3.116], [7.584, 7.506, 11.796], [6.616, 10.667, 0.692], [1.247, 10.806, 6.818], [7.468, 8.26, 8.192], [1.267, 5.432, 0.837], [3.915, 7.408, 7.159], [7.964, 4.009, 11.466], [8.066, 12.066, 7.866], [5.633, 4.432, 5.542], [12.181, 4.632, 6.73], [12.581, 0.648, 10.346], [10.056, 2.6, 8.733], [10.913, 9.917, 7.96], [10.189, 6.456, 9.65], [3.013, 6.727, 3.569], [0.031, 4.404, 10.547], [3.897, 8.054, 12.984], [10.687, 5.563, 0.202], [6.364, 2.514, 8.597], [1.923, 12.768, 3.469], [9.252, 13.074, 1.38], [9.187, 1.847, 5.299], [2.202, 1.871, 0.507], [12.68, 11.961, 0.213], [3.929, 4.489, 11.08], [5.905, 1.012, 12.473], [5.401, 0.78, 2.961], [4.933, 10.735, 6.762], [9.458, 10.875, 11.196], [3.276, 11.505, 13.234], [2.297, 3.265, 3.814], [2.789, 0.843, 10.106], [12.429, 8.078, 4.856], [12.85, 8.274, 11.789], [10.177, 9.225, 1.419], [5.533, 10.674, 10.614], [8.181, 3.373, 1.801], [8.209, 9.74, 4.632], [3.783, 0.807, 6.34], [13.036, 1.089, 6.42], [2.545, 4.115, 7.715], [11.896, 2.518, 2.977], [0.671, 7.522, 8.558], [0.915, 9.263, 2.033]]}}, "structure_relaxed_by_dft": {"cubic_cell_side_angstrom": 13.275, "positions_angstrom": {"Ge": [[4.802, 6.656, 4.961], [11.817, 0.522, 11.374], [7.352, 1.131, 1.147], [3.729, 2.566, 1.906], [3.357, 5.782, 12.987], [8.552, 0.847, 10.419], [12.637, 9.084, 6.933], [12.039, 5.843, 8.917], [11.491, 1.179, 4.787], [8.153, 10.016, 10.283], [1.449, 11.563, 1.406], [10.461, 3.175, 0.148], [7.122, 10.237, 6.569], [5.892, 3.612, 11.619], [1.609, 6.227, 6.127], [2.492, 8.908, 4.433], [4.734, 1.106, 8.663], [6.126, 8.35, 3.713], [3.269, 0.6, 12.121], [10.68, 6.5, 5.891], [9.534, 7.758, 7.731], [11.753, 12.741, 8.12], [9.761, 3.515, 3.725], [4.425, 5.147, 8.903], [12.653, 6.256, 12.46], [3.799, 3.219, 5.664], [0.39, 12.261, 5.075], [8.927, 11.316, 0.812], [6.352, 8.526, 0.08], [12.29, 9.742, 0.49], [5.97, 12.216, 8.647]], "Se": [[9.279, 5.803, 4.154], [7.037, 7.151, 1.89], [4.847, 4.57, 1.186], [11.486, 12.16, 4.13], [4.468, 9.962, 3.388], [7.977, 8.052, 11.77], [6.583, 10.78, 0.881], [0.988, 10.802, 6.905], [7.213, 8.211, 7.911], [1.157, 5.717, 0.708], [3.584, 7.738, 6.73], [8.713, 2.992, 11.586], [8.136, 12.148, 7.592], [5.773, 4.522, 5.358], [11.811, 4.642, 6.888], [13.065, 12.196, 10.085], [10.713, 1.473, 9.234], [10.612, 9.889, 7.813], [9.918, 6.491, 9.679], [2.876, 6.521, 3.592], [13.09, 4.698, 10.655], [4.066, 8.053, 12.632], [10.665, 5.711, 0.291], [6.009, 3.114, 8.957], [2.153, 12.583, 3.488], [8.904, 12.937, 2.513], [9.334, 1.915, 5.443], [1.97, 1.915, 0.368], [12.597, 12.121, 0.471], [3.276, 4.331, 11.051], [5.541, 1.174, 12.117], [5.374, 1.109, 2.725], [4.902, 10.973, 6.852], [9.626, 12.024, 11.853], [3.139, 11.628, 12.986], [2.316, 3.055, 3.805], [2.63, 0.743, 9.765], [12.229, 8.025, 4.851], [12.6, 8.556, 11.701], [10.177, 9.376, 1.506], [5.925, 10.999, 10.637], [8.439, 3.461, 1.762], [8.053, 9.527, 4.525], [4.312, 1.005, 6.286], [0.072, 1.067, 6.337], [2.507, 4.128, 7.487], [12.02, 2.935, 3.272], [0.412, 7.59, 8.51], [1.011, 9.241, 1.744]]}}, "run_times": ["a learned potential's quench at 0.5 K/ps in LAMMPS, 4 melts to a run, 4 runs (400 atoms): 5,039 to 5,072 s each on 4 vCPUs (AMD EPYC).", "a learned potential's quench of 6 small cells in LAMMPS (80 atoms): 164 s on 4 vCPUs (AMD EPYC).", "r²SCAN-D3 relaxation, 6 runs (79 to 80 atoms): 274 to 833 s each on 16 vCPUs (Intel Xeon).", "r²SCAN-D3 single point, 6 runs (79 to 80 atoms): 37 to 60 s each on 16 vCPUs (Intel Xeon).", "HSE06 single point, 6 runs (79 to 80 atoms): 274 to 639 s each on 16 vCPUs (Intel Xeon)."]}